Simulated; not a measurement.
{"subject": "Diffusion of C along the coincidence interface of Rh(111) with N-terminated WC-type TaN(0001)", "series": ["Solutes and the host's own atoms diffusing along the coincidence interface of Rh(111) with N-terminated WC-type TaN(0001), in which the moving element changes", "Diffusion of C along interfaces of Rh (fcc), in which the liner or cap changes"], "method": "Plane-wave PAW r²SCAN, at a cutoff of 510 eV, with no spin–orbit coupling, zero-point energy, tunnelling or entropy. The periodic cell has 187 sites and one defect, 10.7 Å from its images. Its size is fixed, as are the atoms at its second interface, 12.8 Å away through the Rh and 9.9 Å on the other side. The perfect crystal's cell has 108 sites, and meshes that are about as dense. A learned potential proposed the defect's forms and the hops between them, some of several atoms at once, from 4.5 Å into the Rh, where heights are negative, to 1.0 Å beyond the interface. The guest wasn't tried on the sites of the TaN or inside that, where it may lie lower. An optimiser of ours then relaxed on r²SCAN's forces the forms that might be lowest, and the forms and saddles of the lowest routes, aiming at 0.03 eV/Å, on 4 k-points and with a Gaussian smearing of 0.25 eV. Those runs had no spin. Hops in which atoms pass from site to site in a ring round the cell were left out. Each relaxed hop was traced from end to end, in steps that move no atom by more than about 1 Å, so a short one may have no points but its ends and its top. No frequencies were calculated. Each energy is a single point on 25 k-points, with a search for lower electronic states, extrapolated from a smearing of 0.15 eV. There the program solves a few k-points and interpolates to the rest, and the search's trials take a coarser mesh. The other methods are such single points on r²SCAN's deciding structures, on 25 k-points, scaled to their own volume of Rh: PBEsol (480 eV, lengths × 0.9943) and RPBE (480 eV, lengths × 1.0142). Lengths, charges and moments are r²SCAN's. A route is a chain of hops that carries C on without end, at least partly along the named direction, and its migration barrier is its highest point over that defect's lowest form. Each activation energy counts from the lowest state in its own cell, so where the interface binds the mover it can have a higher one than the crystal and still carry more. An activation energy adds the cost of forming that defect from the lowest state of C in the same cell, with the host's atoms taken from or given to the perfect crystal. C was made to travel only as an interstitial.", "known_errors": "In random cases without a gap, a second search, twice as hard and on another potential, changed the easiest direction's value by 0.03 eV on average (2% of the mean value), and by over 0.1 eV in 4 of 32, and the other direction's by 0.02 eV on average (1% of the mean value), and by over 0.1 eV in 3 of 32. In tests, mostly of metals' grain boundaries, a new search in a cell of about twice the area changed the easiest direction's value by 0.15 eV on average (8% of the mean value), and by over 0.1 eV in 7 of 12, and the other direction's by 0.13 eV on average (6% of the mean value), and by over 0.1 eV in 3 of 11. One ordered boundary or interface at 0 K isn't a real one, which is more disordered and has many routes.", "lab_check": "This sort missed its lab check, of activation energies along wires' interfaces. Differences between liners or caps were off by 0.39 eV, or 128% of their measured size. Real liners and caps are often amorphous, and ours are crystals.", "clean_interface": {"method": "r²SCAN", "surface_cells_of_wire_and_partner": [16, 13], "angle_between_their_shortest_lattice_vectors_deg": 13.9, "wire_strain_percent": 0, "partner_principal_strains_percent": [1.5, 1.5], "wire_thickness_A": 12.8, "partner_thickness_A": 10.0, "wire_atoms_in_a_full_layer": 16, "wire_atoms_added_at_the_interface": 0, "wires_outer_layers": [{"atoms": 16, "spacing_from_the_partners_first_layer_A": 1.81}], "pairs_across_the_interface": {"Rh-N": {"shortest_A": 1.97, "within_2.56_A": {"pairs_per_nm2": 19.0, "mean_A": 2.11}}, "Rh-Ta": {"shortest_A": 2.96, "within_3.74_A": {"pairs_per_nm2": 33.0, "mean_A": 3.38}}}, "work_of_parting_one_layer_within_the_wire_J_m2": 4.37, "found_by": "learned potentials' searches over translations and the number of the wire's atoms, with the lowest forms relaxed in r²SCAN. The orientation and termination were chosen, and the interface was kept sharp."}, "in_the_perfect_crystal": [{"defect": "C on a site", "searched": {"PET-MAD": {"starts": 5, "forms": 1}, "r²SCAN": {"forms": 1}}, "forms": [{"form": "A", "C": {"neighbours_A": {"Rh": [1.96, 1.96, 1.96, 1.96, 2.0]}, "next_atom_beyond_those_A": 3.29, "Voronoi_volume_A3": 10.8, "from_the_nearest_Rh_site_A": 1.86, "Bader_charge_e": -0.52}, "over_the_lowest_form_eV": {"r²SCAN": 0.0}}], "lowest_form_over_the_lowest_state_of_C_here_eV": {"r²SCAN": 1.31, "PBEsol": 1.56, "RPBE": 1.27}}, {"defect": "C as an interstitial", "searched": {"PET-MAD": {"starts": 23, "forms": 2, "paths": 8}, "r²SCAN": {"forms": 2, "paths": 1}}, "forms": [{"form": "A", "C": {"neighbours_A": {"Rh": [2.0, 2.0, 2.0, 2.0, 2.0, 2.0]}, "next_atom_beyond_those_A": 3.34, "Voronoi_volume_A3": 8.0, "Bader_charge_e": -0.59}, "over_the_lowest_form_eV": {"r²SCAN": 0.0}}, {"form": "B", "C": {"neighbours_A": {"Rh": [1.86, 1.86, 1.86, 1.86]}, "next_atom_beyond_those_A": 3.18, "Voronoi_volume_A3": 9.7, "Bader_charge_e": -0.39}, "over_the_lowest_form_eV": {"r²SCAN": 1.24}}], "lowest_form_over_the_lowest_state_of_C_here_eV": {"r²SCAN": 0.0, "PBEsol": 0.0, "RPBE": 0.0}, "main_hops": [{"hop": 1, "between_forms": ["A", "B"], "atoms_that_move_A": [["C", 1.64]], "C_at_the_top": {"neighbours_A": {"Rh": [1.82, 1.82, 1.82]}, "next_atom_beyond_those_A": 2.25, "Voronoi_volume_A3": 9.2, "Bader_charge_e": -0.42}, "top_over_its_two_ends_eV": {"r²SCAN": [1.61, 0.37]}, "top_over_the_lowest_form_eV": {"r²SCAN": 1.61}}], "lowest_route_in_any_direction": {"hops_in_a_repeat": 2, "repeat_A": 2.69, "highest_hop": 1, "migration_barrier_eV": {"r²SCAN": 1.61, "PBEsol": 1.82, "RPBE": 1.54}}}], "at_the_interface": [{"defect": "C on a site", "searched": {"PET-MAD": {"starts": 28, "forms": 15}, "r²SCAN": {"forms": 2}}, "forms": [{"form": "A", "C": {"height_A": -1.99, "neighbours_A": {"Rh": [1.96, 1.97, 1.97, 1.98, 1.98]}, "next_atom_beyond_those_A": 3.12, "Voronoi_volume_A3": 10.5, "from_the_nearest_Rh_site_A": 1.75, "Bader_charge_e": -0.52}, "over_the_lowest_form_eV": {"r²SCAN": 0.0}}], "lowest_form_over_the_lowest_state_of_C_here_eV": {"r²SCAN": 0.0, "PBEsol": 0.08, "RPBE": 0.0}}, {"defect": "C as an interstitial", "searched": {"PET-MAD": {"starts": 168, "forms": 48, "paths": 226}, "r²SCAN": {"forms": 8, "paths": 5}}, "forms": [{"form": "A", "C": {"height_A": -2.0, "neighbours_A": {"Rh": [2.0, 2.0, 2.0, 2.0, 2.0, 2.0]}, "next_atom_beyond_those_A": 3.34, "Voronoi_volume_A3": 8.0, "Bader_charge_e": -0.56}, "over_the_lowest_form_eV": {"r²SCAN": 0.0}}, {"form": "B", "C": {"height_A": -2.0, "neighbours_A": {"Rh": [1.96, 1.99, 2.0, 2.01, 2.01, 2.03]}, "next_atom_beyond_those_A": 3.12, "Voronoi_volume_A3": 8.0, "Bader_charge_e": -0.57}, "over_the_lowest_form_eV": {"r²SCAN": 0.02}}, {"form": "C", "C": {"height_A": -1.98, "neighbours_A": {"Rh": [1.99, 1.99, 2.0, 2.0, 2.03, 2.03]}, "next_atom_beyond_those_A": 2.92, "Voronoi_volume_A3": 8.1, "Bader_charge_e": -0.59}, "over_the_lowest_form_eV": {"r²SCAN": 0.09}}, {"form": "D", "C": {"height_A": -2.17, "neighbours_A": {"Rh": [1.86, 1.89, 1.91, 1.92]}, "next_atom_beyond_those_A": 2.95, "Voronoi_volume_A3": 9.8, "Bader_charge_e": -0.4}, "over_the_lowest_form_eV": {"r²SCAN": 0.79}}, {"form": "E", "C": {"height_A": -1.55, "neighbours_A": {"Rh": [1.83, 1.88, 1.88, 1.88]}, "next_atom_beyond_those_A": 3.02, "Voronoi_volume_A3": 9.7, "Bader_charge_e": -0.35}, "over_the_lowest_form_eV": {"r²SCAN": 0.86}}, {"form": "F", "C": {"height_A": -1.5, "neighbours_A": {"Rh": [1.85, 1.86, 1.89, 1.9]}, "next_atom_beyond_those_A": 2.85, "Voronoi_volume_A3": 9.6, "Bader_charge_e": -0.38}, "over_the_lowest_form_eV": {"r²SCAN": 0.93}}], "lowest_form_over_the_lowest_state_of_C_here_eV": {"r²SCAN": 0.12, "PBEsol": 0.0, "RPBE": 0.22}, "main_hops": [{"hop": 1, "between_forms": ["D", "A"], "atoms_that_move_A": [["C", 1.61]], "C_at_the_top": {"height_A": -2.02, "neighbours_A": {"Rh": [1.85, 1.87, 1.88]}, "next_atom_beyond_those_A": 2.34, "Voronoi_volume_A3": 9.5, "Bader_charge_e": -0.45}, "top_over_its_two_ends_eV": {"r²SCAN": [0.28, 1.07]}, "top_over_the_lowest_form_eV": {"r²SCAN": 1.07}}, {"hop": 2, "between_forms": ["C", "F"], "atoms_that_move_A": [["C", 1.54]], "C_at_the_top": {"height_A": -1.69, "neighbours_A": {"Rh": [1.83, 1.85, 1.88]}, "next_atom_beyond_those_A": 2.22, "Voronoi_volume_A3": 9.1, "Bader_charge_e": -0.46}, "top_over_its_two_ends_eV": {"r²SCAN": [1.1, 0.27]}, "top_over_the_lowest_form_eV": {"r²SCAN": 1.2}}, {"hop": 3, "between_forms": ["F", "B"], "atoms_that_move_A": [["C", 1.54]], "C_at_the_top": {"height_A": -1.59, "neighbours_A": {"Rh": [1.84, 1.84, 1.86]}, "next_atom_beyond_those_A": 2.27, "Voronoi_volume_A3": 9.2, "Bader_charge_e": -0.42}, "top_over_its_two_ends_eV": {"r²SCAN": [0.29, 1.2]}, "top_over_the_lowest_form_eV": {"r²SCAN": 1.21}}, {"hop": 4, "between_forms": ["C", "E"], "atoms_that_move_A": [["C", 1.61]], "C_at_the_top": {"height_A": -1.71, "neighbours_A": {"Rh": [1.82, 1.85, 1.85]}, "next_atom_beyond_those_A": 2.28, "Voronoi_volume_A3": 9.2, "Bader_charge_e": -0.42}, "top_over_its_two_ends_eV": {"r²SCAN": [1.15, 0.38]}, "top_over_the_lowest_form_eV": {"r²SCAN": 1.24}}], "lowest_route_along_[-101]": {"hops_in_a_repeat": 10, "repeat_A": {"[-101]": 5.37, "[1-21]": 9.31}, "highest_hop": 4, "migration_barrier_eV": {"r²SCAN": 1.24, "PBEsol": 1.47, "RPBE": 1.2}}, "lowest_route_along_[1-21]": {"hops_in_a_repeat": 10, "repeat_A": {"[-101]": 5.37, "[1-21]": 9.31}, "highest_hop": 4, "migration_barrier_eV": {"r²SCAN": 1.24, "PBEsol": 1.47, "RPBE": 1.2}}}], "result": {"in the perfect crystal": {"carried_in_r²SCAN_by": "C as an interstitial", "activation_energy_eV": {"r²SCAN": 1.61, "PBEsol": 1.82, "RPBE": 1.54}}, "along [-101]": {"carried_in_r²SCAN_by": "C as an interstitial", "activation_energy_eV": {"r²SCAN": 1.36, "PBEsol": 1.47, "RPBE": 1.42}}, "along [1-21]": {"carried_in_r²SCAN_by": "C as an interstitial", "activation_energy_eV": {"r²SCAN": 1.36, "PBEsol": 1.47, "RPBE": 1.42}}, "segregation_energy_eV_negative_if_bound": {"r²SCAN": -0.28, "PBEsol": -0.18, "RPBE": -0.37}, "easiest_top_over_the_lowest_state_in_the_perfect_crystal_eV": {"r²SCAN": 1.08, "PBEsol": 1.29, "RPBE": 1.05}, "easiest_direction_less_the_perfect_crystal_eV": {"r²SCAN": -0.25, "PBEsol": -0.35, "RPBE": -0.12}, "agreement": "The methods agree on the sign. In r²SCAN, PBEsol and RPBE the activation energy is lower along the interface. They span 0.23 eV, or 66% of the largest.", "with_the_segregation_energy_counted": {"about": "That difference plus the segregation energy is the change in the activation energy of the flux of C, while it's dilute and in equilibrium with the perfect crystal. A strongly bound one soon fills its sites, and then gains less.", "easiest_direction_less_the_perfect_crystal_eV": {"r²SCAN": -0.53, "PBEsol": -0.53, "RPBE": -0.49}, "agreement": "The methods agree on the sign. In r²SCAN, PBEsol and RPBE that flux has a lower activation energy along the interface. They span 0.04 eV, or 8% of the largest."}, "log10_rates": {"about": "The common logarithm of (kT/h) exp(−E/kT), per second, with that activation energy as E. The prefactor is assumed, and entropies and correlation are left out, so it may be off by a few powers of ten.", "at_100_C": {"easiest direction": {"r²SCAN": -5.5, "PBEsol": -7.0, "RPBE": -6.3, "spread": 1.5}, "perfect crystal": {"r²SCAN": -8.9, "PBEsol": -11.7, "RPBE": -7.9, "spread": 3.8}}, "at_400_C": {"easiest direction": {"r²SCAN": 3.0, "PBEsol": 2.1, "RPBE": 2.5, "spread": 0.9}, "perfect crystal": {"r²SCAN": 1.1, "PBEsol": -0.5, "RPBE": 1.6, "spread": 2.1}}}}, "structures": {"of": "C as an interstitial, at the interface, relaxed in r²SCAN", "cell_A": [[10.7495, 0.0, 0.0], [-5.3747, 9.3093, 0.0], [-5.3747, 3.1031, 22.7178]], "interface_at_z_A": 11.36, "symbols": "Rh Rh Rh Rh Rh Rh Rh Rh Rh Rh Rh Rh Rh Rh Rh Rh Ta Ta Ta Ta Ta Ta Ta Ta Ta Ta Ta Ta Ta N N N N N N N N N N N N N Rh Rh Rh Rh Rh Rh Rh Rh Rh Rh Rh Rh Rh Rh Rh Rh Rh Rh Rh Rh Rh Rh Rh Rh Rh Rh Rh Rh Rh Rh Rh Rh Rh Rh Rh Rh Rh Rh Rh Rh Rh Rh Rh Rh Rh Rh Rh Rh Rh Rh Rh Rh Rh Rh Rh Rh Rh Rh Rh Rh Rh Rh Rh Rh Rh Rh Rh Rh Rh Rh Rh Rh Rh Rh Rh Rh Rh Rh Rh Rh N N N N N N N N N N N N N Ta Ta Ta Ta Ta Ta Ta Ta Ta Ta Ta Ta Ta N N N N N N N N N N N N N Ta Ta Ta Ta Ta Ta Ta Ta Ta Ta Ta Ta Ta N N N N N N N N N N N N N C", "lowest_form_A": [[-10.26, 12.28, 22.18], [-6.22, 5.25, 22.24], [-7.64, 7.53, 22.23], [-9.04, 9.9, 22.18], [-7.67, 12.32, 22.11], [-3.53, 5.37, 22.23], [-4.96, 7.64, 22.28], [-6.4, 9.91, 22.24], [-5.09, 12.29, 22.23], [-0.87, 5.41, 22.23], [-2.27, 7.74, 22.24], [-3.72, 10.01, 22.23], [-2.29, 12.26, 22.11], [1.81, 5.2, 22.23], [0.44, 7.64, 22.11], [-0.96, 10.03, 22.18], [-6.62, 8.13, 19.21], [-4.56, 5.95, 19.21], [-3.71, 8.82, 19.21], [-2.48, 3.8, 19.22], [-1.65, 6.66, 19.21], [-0.82, 9.54, 19.24], [-5.77, 10.99, 19.21], [0.41, 4.53, 19.25], [1.22, 7.4, 19.22], [-8.69, 10.27, 19.24], [-2.89, 11.7, 19.22], [3.28, 5.26, 19.21], [5.36, 3.09, 19.24], [-4.96, 7.64, 20.31], [-2.95, 5.47, 20.34], [-2.09, 8.3, 20.35], [-0.82, 3.29, 20.44], [-0.05, 6.22, 20.44], [0.83, 9.04, 20.45], [-4.1, 10.46, 20.34], [2.1, 4.08, 20.44], [2.9, 6.97, 20.34], [-6.98, 9.79, 20.35], [-1.27, 11.22, 20.45], [-5.83, 4.81, 20.35], [-9.08, 11.95, 20.45], [-3.6, 8.4, 1.65], [0.44, 1.43, 1.68], [-0.92, 3.74, 1.7], [-2.3, 6.05, 1.68], [-0.96, 8.4, 1.68], [3.12, 1.44, 1.67], [1.76, 3.77, 1.7], [0.39, 6.08, 1.7], [1.73, 8.42, 1.67], [5.78, 1.43, 1.69], [4.44, 3.78, 1.68], [3.08, 6.11, 1.68], [4.44, 8.43, 1.65], [8.49, 1.41, 1.68], [7.13, 3.73, 1.67], [5.77, 6.07, 1.65], [-2.28, 7.64, 3.86], [1.76, 0.65, 3.86], [0.41, 2.97, 3.87], [-0.94, 5.31, 3.87], [0.41, 7.64, 3.86], [4.44, 0.66, 3.86], [3.11, 2.98, 3.86], [1.76, 5.31, 3.87], [3.1, 7.64, 3.86], [7.12, 0.65, 3.86], [5.79, 2.98, 3.86], [4.45, 5.3, 3.86], [-4.96, 7.64, 3.85], [-0.94, 0.65, 3.86], [-2.29, 2.97, 3.86], [-3.63, 5.31, 3.86], [-0.94, 6.86, 6.05], [-2.27, 9.18, 6.06], [1.76, 2.2, 6.05], [0.41, 4.53, 6.02], [1.76, 6.87, 6.05], [0.41, 9.19, 6.08], [4.44, 2.2, 6.08], [3.1, 4.54, 6.05], [4.44, 6.87, 6.03], [3.09, 9.2, 6.06], [7.12, 2.21, 6.08], [5.77, 4.52, 6.06], [-3.63, 6.86, 6.04], [-4.96, 9.18, 6.03], [-0.93, 2.2, 6.05], [-2.29, 4.53, 6.05], [0.44, 6.17, 8.21], [-0.91, 8.43, 8.26], [3.09, 1.4, 8.27], [1.81, 3.69, 8.21], [3.15, 6.07, 8.23], [1.78, 8.42, 8.27], [5.78, 1.43, 8.25], [4.44, 3.73, 8.27], [5.79, 6.08, 8.22], [4.43, 8.4, 8.22], [8.44, 1.44, 8.26], [7.1, 3.78, 8.27], [-2.3, 6.14, 8.23], [-3.63, 8.42, 8.22], [0.37, 1.39, 8.23], [-1.02, 3.74, 8.21], [1.87, 5.21, 10.54], [0.51, 7.68, 10.56], [-0.94, 9.98, 10.47], [3.08, 2.87, 10.57], [4.52, 5.26, 10.4], [3.14, 7.56, 10.43], [1.74, 9.95, 10.47], [5.8, 2.98, 10.47], [-3.58, 5.39, 10.43], [-4.97, 7.64, 10.38], [-6.4, 9.92, 10.4], [-2.37, 3.04, 10.56], [-0.91, 5.46, 10.54], [-2.28, 7.73, 10.4], [-3.72, 9.96, 10.43], [0.26, 2.92, 10.54], [-4.96, 7.64, 12.34], [-2.94, 5.48, 12.31], [-2.1, 8.29, 12.3], [-0.83, 3.28, 12.26], [-0.05, 6.23, 12.26], [0.82, 9.05, 12.2], [-4.11, 10.47, 12.31], [2.11, 4.08, 12.26], [2.9, 6.96, 12.31], [-6.96, 9.79, 12.3], [4.12, 1.92, 12.2], [4.92, 4.83, 12.3], [7.04, 2.63, 12.2], [-6.63, 8.13, 13.45], [-4.56, 5.95, 13.45], [-3.7, 8.83, 13.45], [-2.49, 3.8, 13.44], [-1.66, 6.66, 13.46], [-0.82, 9.54, 13.41], [-5.77, 10.99, 13.46], [0.41, 4.53, 13.43], [1.22, 7.41, 13.44], [2.07, 10.27, 13.41], [2.49, 2.39, 13.44], [3.28, 5.26, 13.46], [5.36, 3.1, 13.41], [-4.96, 7.64, 14.94], [-2.9, 5.46, 14.94], [-2.06, 8.35, 14.93], [-0.82, 3.34, 14.93], [-0.01, 6.2, 14.93], [0.82, 9.07, 14.91], [-4.12, 10.51, 14.94], [2.06, 4.06, 14.93], [2.87, 6.93, 14.94], [-7.04, 9.79, 14.93], [-1.24, 11.22, 14.91], [4.95, 4.76, 14.93], [-3.73, 2.61, 14.91], [-6.62, 8.12, 16.33], [-4.55, 5.96, 16.33], [-3.72, 8.83, 16.33], [-2.48, 3.81, 16.33], [-1.66, 6.67, 16.33], [-0.83, 9.55, 16.33], [-5.78, 10.98, 16.34], [0.41, 4.53, 16.34], [1.23, 7.4, 16.33], [2.06, 10.26, 16.33], [2.48, 2.39, 16.33], [3.3, 5.25, 16.34], [5.37, 3.1, 16.33], [-4.96, 7.64, 17.72], [-2.9, 5.47, 17.73], [-2.06, 8.35, 17.73], [-0.82, 3.34, 17.75], [-0.01, 6.2, 17.75], [0.82, 9.07, 17.75], [-4.12, 10.51, 17.73], [2.06, 4.06, 17.75], [2.88, 6.93, 17.73], [-7.04, 9.79, 17.73], [-1.24, 11.22, 17.75], [4.95, 4.76, 17.73], [-3.72, 2.61, 17.75], [0.41, 4.53, 9.36]], "top_of_the_easiest_route_A": [[-10.26, 12.28, 22.18], [-6.22, 5.25, 22.24], [-7.64, 7.53, 22.23], [-9.04, 9.9, 22.18], [-7.67, 12.32, 22.11], [-3.53, 5.37, 22.23], [-4.96, 7.64, 22.28], [-6.4, 9.91, 22.24], [-5.09, 12.29, 22.23], [-0.87, 5.41, 22.23], [-2.27, 7.74, 22.24], [-3.72, 10.01, 22.23], [-2.29, 12.26, 22.11], [1.81, 5.2, 22.23], [0.44, 7.64, 22.11], [-0.96, 10.03, 22.18], [-6.62, 8.13, 19.21], [-4.56, 5.95, 19.21], [-3.71, 8.82, 19.21], [-2.48, 3.8, 19.22], [-1.65, 6.66, 19.21], [-0.82, 9.54, 19.24], [-5.77, 10.99, 19.21], [0.41, 4.53, 19.25], [1.22, 7.4, 19.22], [-8.69, 10.27, 19.24], [-2.89, 11.7, 19.22], [3.28, 5.26, 19.21], [5.36, 3.09, 19.24], [-4.96, 7.64, 20.31], [-2.95, 5.47, 20.34], [-2.09, 8.3, 20.35], [-0.82, 3.29, 20.44], [-0.05, 6.22, 20.44], [0.83, 9.04, 20.45], [-4.1, 10.46, 20.34], [2.1, 4.08, 20.44], [2.9, 6.97, 20.34], [-6.98, 9.79, 20.35], [-1.27, 11.22, 20.45], [-5.83, 4.81, 20.35], [-9.08, 11.95, 20.45], [-3.61, 8.39, 1.65], [0.44, 1.41, 1.68], [-0.92, 3.73, 1.69], [-2.3, 6.04, 1.68], [-0.96, 8.39, 1.67], [3.12, 1.43, 1.66], [1.76, 3.76, 1.69], [0.39, 6.07, 1.69], [1.73, 8.41, 1.66], [5.78, 1.42, 1.68], [4.44, 3.77, 1.68], [3.08, 6.1, 1.68], [4.44, 8.42, 1.65], [8.49, 1.4, 1.67], [7.13, 3.72, 1.66], [5.77, 6.06, 1.65], [-2.29, 7.62, 3.86], [1.75, 0.63, 3.86], [0.42, 2.96, 3.88], [-0.94, 5.29, 3.87], [0.4, 7.61, 3.84], [4.43, 0.64, 3.84], [3.09, 2.96, 3.86], [1.76, 5.29, 3.87], [3.1, 7.62, 3.86], [7.12, 0.63, 3.83], [5.78, 2.97, 3.84], [4.44, 5.29, 3.85], [-4.97, 7.62, 3.85], [-0.94, 0.63, 3.85], [-2.27, 2.97, 3.83], [-3.64, 5.3, 3.86], [-0.94, 6.83, 6.04], [-2.28, 9.16, 6.06], [1.76, 2.18, 6.07], [0.41, 4.5, 6.06], [1.74, 6.84, 6.04], [0.39, 9.12, 5.99], [4.43, 2.18, 6.02], [3.09, 4.5, 6.06], [4.42, 6.84, 6.04], [3.08, 9.18, 6.04], [7.16, 2.22, 5.98], [5.76, 4.5, 6.06], [-3.64, 6.83, 6.04], [-4.97, 9.16, 6.04], [-0.93, 2.19, 6.04], [-2.28, 4.5, 6.04], [0.43, 6.06, 8.23], [-0.92, 8.38, 8.26], [3.07, 1.38, 8.29], [1.73, 3.69, 8.25], [3.1, 6.03, 8.23], [1.76, 8.35, 8.24], [5.86, 1.35, 8.01], [4.43, 3.7, 8.29], [5.76, 6.06, 8.23], [4.41, 8.39, 8.22], [8.46, 1.42, 8.23], [7.12, 3.76, 8.26], [-2.29, 6.09, 8.22], [-3.64, 8.39, 8.23], [0.37, 1.39, 8.23], [-0.97, 3.75, 8.23], [1.76, 5.18, 10.39], [0.47, 7.53, 10.54], [-1.16, 9.86, 10.7], [2.93, 2.92, 10.57], [4.42, 5.31, 10.44], [3.08, 7.56, 10.41], [1.62, 9.93, 10.5], [5.79, 3.14, 10.68], [-3.58, 5.39, 10.42], [-5.02, 7.62, 10.38], [-6.46, 9.92, 10.4], [-2.31, 3.06, 10.48], [-0.91, 5.36, 10.38], [-2.32, 7.62, 10.4], [-3.8, 9.94, 10.45], [0.24, 2.95, 10.42], [-4.97, 7.66, 12.35], [-2.94, 5.48, 12.31], [-2.08, 8.35, 12.28], [-0.81, 3.3, 12.23], [-0.05, 6.26, 12.21], [0.83, 9.08, 12.23], [-4.12, 10.48, 12.33], [2.11, 4.11, 12.22], [2.92, 6.99, 12.31], [-6.97, 9.79, 12.31], [4.1, 1.92, 12.3], [4.95, 4.84, 12.31], [7.04, 2.66, 12.26], [-6.62, 8.14, 13.46], [-4.55, 5.97, 13.46], [-3.7, 8.84, 13.45], [-2.47, 3.82, 13.44], [-1.66, 6.68, 13.44], [-0.82, 9.56, 13.47], [-5.77, 11.02, 13.45], [0.41, 4.56, 13.4], [1.22, 7.42, 13.43], [2.07, 10.28, 13.43], [2.48, 2.42, 13.46], [3.28, 5.27, 13.44], [5.36, 3.11, 13.47], [-4.96, 7.65, 14.94], [-2.9, 5.48, 14.94], [-2.06, 8.36, 14.94], [-0.82, 3.35, 14.92], [-0.01, 6.21, 14.91], [0.82, 9.08, 14.92], [-4.12, 10.52, 14.94], [2.06, 4.08, 14.92], [2.87, 6.94, 14.94], [-7.04, 9.8, 14.94], [-1.24, 11.23, 14.94], [4.95, 4.77, 14.94], [-3.72, 2.63, 14.93], [-6.62, 8.13, 16.33], [-4.55, 5.97, 16.33], [-3.72, 8.84, 16.33], [-2.48, 3.82, 16.33], [-1.66, 6.68, 16.33], [-0.83, 9.55, 16.35], [-5.78, 10.99, 16.33], [0.41, 4.54, 16.33], [1.23, 7.41, 16.33], [2.06, 10.27, 16.34], [2.48, 2.4, 16.34], [3.3, 5.26, 16.33], [5.37, 3.11, 16.35], [-4.96, 7.64, 17.72], [-2.9, 5.47, 17.73], [-2.06, 8.35, 17.73], [-0.82, 3.34, 17.74], [-0.01, 6.2, 17.74], [0.82, 9.07, 17.76], [-4.12, 10.51, 17.73], [2.06, 4.07, 17.74], [2.88, 6.94, 17.72], [-7.03, 9.8, 17.73], [-1.24, 11.22, 17.76], [4.95, 4.77, 17.74], [-3.72, 2.62, 17.76], [5.19, 1.73, 9.65]]}, "run_times": ["search for forms and paths on the learned potential PET-MAD, 11 runs (108 to 188 atoms): 2 to 625 s each on 8 vCPUs (AMD EPYC, Intel Xeon).", "search for forms and paths on the learned potential PET-MAD (188 atoms): 3,241 s on 16 vCPUs (AMD EPYC).", "r²SCAN relaxations of forms, paths and saddles in the DFT code, 13 runs (187 to 188 atoms): 431 to 3,609 s each on 16 vCPUs (AMD EPYC, Intel Xeon).", "r²SCAN single point, with a search for lower electronic states, in the DFT code, 13 runs (108 to 188 atoms): 309 to 5,126 s each on 16 vCPUs (AMD EPYC, Intel Xeon, Intel Xeon 6975P-C).", "PBEsol stresses of the perfect crystal, for its lattice, in the DFT code (1 atoms): 6 s on 16 vCPUs (AMD EPYC).", "PBEsol single point, with a search for lower electronic states, in the DFT code, 5 runs (108 to 188 atoms): 155 to 1,881 s each on 16 vCPUs (AMD EPYC 9R45, Intel Xeon).", "RPBE stresses of the perfect crystal, for its lattice, in the DFT code (1 atoms): 5 s on 16 vCPUs (AMD EPYC).", "RPBE single point, with a search for lower electronic states, in the DFT code, 5 runs (108 to 188 atoms): 311 to 2,123 s each on 16 vCPUs (AMD EPYC, Intel Xeon).", "r²SCAN single point, with a search for lower electronic states, in the DFT code, in which at least one calculation stopped for want of memory, 2 runs: 141 to 201 s each on 16 vCPUs (AMD EPYC 9755, Intel Xeon).", "r²SCAN single point, with a search for lower electronic states, in the DFT code, 3 runs (108 to 188 atoms): 38 to 225 s each on one H100.", "PBEsol single point, with a search for lower electronic states, in the DFT code, in which at least one calculation stopped for want of memory: 135 s on 16 vCPUs (AMD EPYC).", "PBEsol single point, with a search for lower electronic states, in the DFT code, 3 runs (109 to 188 atoms): 23 to 99 s each on one H100.", "RPBE single point, with a search for lower electronic states, in the DFT code, in which at least one calculation stopped for want of memory: 125 s on 16 vCPUs (AMD EPYC).", "RPBE single point, with a search for lower electronic states, in the DFT code, 3 runs (109 to 188 atoms): 25 to 106 s each on one H100.", "r²SCAN single point, with a search for lower electronic states, in the DFT code (187 atoms): 194 s on one H200.", "PBEsol single point, with a search for lower electronic states, in the DFT code, 2 runs (108 to 187 atoms): 21 to 102 s each on one H200.", "RPBE single point, with a search for lower electronic states, in the DFT code, 2 runs (108 to 187 atoms): 22 to 104 s each on one H200.", "r²SCAN relaxations of forms, paths and saddles in the DFT code, 4 runs (108 to 109 atoms): 389 to 944 s each on 8 vCPUs (Intel Xeon)."]}